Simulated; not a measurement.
{"solid": "ZrZn22", "about": "A crystal that was calculated as a possible film or rival in conductors' atomic layer deposition. It may be unstable, or no solid at these temperatures. It was relaxed from a database's structure, with no shaking. No other forms were searched, so this needn't be the lowest or the usual one.", "method": "Plane-wave PAW DFT, with no Hubbard U or spin–orbit coupling. rev-vdW-DF2 made the structures, and the other functionals are single points on those. Each energy had a search for lower electronic states, and is extrapolated to no smearing. optB88-vdW is close kin to rev-vdW-DF2, so their agreement shows little, and RPBE has no dispersion, which leaves layered and molecular crystals strained or unbound. Every functional's thermal terms come from rev-vdW-DF2's harmonic phonons (by phonopy), at a fixed volume, with no electronic, magnetic or configurational entropy. Melting, sublimation and other changes of phase are ignored.", "lab_check": "This sort of solid hasn't been checked against measurements here.", "formation_in_eV_an_atom": {"from": "solid Zr and solid Zn", "static_energy": {"rev-vdW-DF2": -0.064, "r²SCAN+rVV10": -0.081, "optB88-vdW": -0.06, "RPBE": -0.06}, "agreement_on_that": "The methods agree on the sign, and range over 0.02 eV an atom, or 32% of their mean.", "enthalpy_at_298_K": {"rev-vdW-DF2": -0.063, "r²SCAN+rVV10": -0.08, "optB88-vdW": -0.06, "RPBE": -0.059}, "free_energy_at_200_°C": {"rev-vdW-DF2": -0.062, "r²SCAN+rVV10": -0.079, "optB88-vdW": -0.058, "RPBE": -0.058}, "free_energy_at_300_°C": {"rev-vdW-DF2": -0.062, "r²SCAN+rVV10": -0.078, "optB88-vdW": -0.058, "RPBE": -0.058}, "free_energy_at_400_°C": {"rev-vdW-DF2": -0.061, "r²SCAN+rVV10": -0.078, "optB88-vdW": -0.057, "RPBE": -0.057}}, "in_rev-vdW-DF2": {"space_group": "Fd-3m (227)", "volume_in_Å³_an_atom": 15.1, "shortest_distances_in_Å": {"Zn–Zn": 2.493, "Zn–Zr": 3.002}, "structure": {"cell": {"a_Å": 9.94, "b_Å": 9.94, "c_Å": 9.94, "alpha": 60.0, "beta": 60.0, "gamma": 60.0}, "fractional_positions": "Zr 0.2500 0.2500 0.2500; Zr 0.0000 0.0000 0.0000; Zn 0.6250 0.6250 0.1250; Zn 0.1250 0.6250 0.6250; Zn 0.6250 0.1250 0.6250; Zn 0.6250 0.6250 0.6250; Zn 0.1250 0.1250 0.6250; Zn 0.6250 0.1250 0.1250; Zn 0.1250 0.6250 0.1250; Zn 0.1250 0.1250 0.1250; Zn 0.6105 0.8895 0.8895; Zn 0.3605 0.6395 0.3605; Zn 0.6395 0.3605 0.6395; Zn 0.3605 0.6395 0.6395; Zn 0.6395 0.6395 0.3605; Zn 0.3605 0.3605 0.6395; Zn 0.6105 0.6105 0.8895; Zn 0.8895 0.6105 0.8895; Zn 0.6105 0.8895 0.6105; Zn 0.8895 0.8895 0.6105; Zn 0.6395 0.3605 0.3605; Zn 0.8895 0.6105 0.6105; Zn 0.9296 0.4439 0.1826; Zn 0.0674 0.8061 0.8061; Zn 0.8061 0.0674 0.3204; Zn 0.8061 0.8061 0.3204; Zn 0.0674 0.3204 0.8061; Zn 0.8061 0.3204 0.8061; Zn 0.8061 0.0674 0.8061; Zn 0.4439 0.9296 0.1826; Zn 0.4439 0.4439 0.1826; Zn 0.9296 0.1826 0.4439; Zn 0.9296 0.4439 0.4439; Zn 0.4439 0.1826 0.9296; Zn 0.1826 0.9296 0.4439; Zn 0.1826 0.4439 0.4439; Zn 0.4439 0.4439 0.9296; Zn 0.3204 0.0674 0.8061; Zn 0.3204 0.8061 0.8061; Zn 0.0674 0.8061 0.3204; Zn 0.3204 0.8061 0.0674; Zn 0.8061 0.3204 0.0674; Zn 0.8061 0.8061 0.0674; Zn 0.4439 0.9296 0.4439; Zn 0.4439 0.1826 0.4439; Zn 0.1826 0.4439 0.9296"}, "phonons": {"atoms_in_the_supercell": 46, "highest_in_cm⁻¹_with_no_LO–TO_splitting": 270, "zero_point_energy_in_eV_an_atom": 0.022, "entropy_at_298_K_in_J/K_a_mole_of_formula_units": 976.2}}, "run_times": ["rev-vdW-DF2 relaxation of a crystal (46 atoms): 16 s on 16 vCPUs (AMD EPYC).", "rev-vdW-DF2 single point, with a search for lower electronic states (46 atoms): 56 s on 16 vCPUs (AMD EPYC).", "r²SCAN+rVV10 single point, with a search for lower electronic states (46 atoms): 110 s on 16 vCPUs (AMD EPYC).", "optB88-vdW single point, with a search for lower electronic states (46 atoms): 85 s on 16 vCPUs (AMD EPYC).", "RPBE single point, with a search for lower electronic states (46 atoms): 127 s on 16 vCPUs (Intel Xeon).", "rev-vdW-DF2 forces for phonopy's finite displacements, in the DFT code (46 atoms): 388 s on 16 vCPUs (Intel Xeon)."]}